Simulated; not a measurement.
{"title": "A molecule breaks one of a surface atom's bonds (the etchant: HF; the proton's relay: H₂O; the surface: amorphous Si₂N₂O with 1.7 NH₂, 3.4 OH and 3.4 NH per nm²; the site: 2; the bond: to *O (a back bond); the atom's end groups: F₂; the atom's bonds to the solid: 2; the earlier steps: 1 × HF)", "sort": "a molecule breaks one of a surface atom's bonds", "series": [{"series": "A molecule breaks one of a surface atom's bonds (the etchant: HF; the surface: amorphous Si₂N₂O with 1.7 NH₂, 3.4 OH and 3.4 NH per nm²; the site: 2; the bond: to *O (a back bond); the atom's end groups: F₂; the atom's bonds to the solid: 2; the earlier steps: 1 × HF)", "what_changes": "the proton's relay", "here": "H₂O"}, {"series": "A molecule breaks one of a surface atom's bonds (the etchant: HF; the proton's relay: H₂O; the atom's end groups: F₂; the atom's bonds to the solid: 2; the earlier steps: 1 × HF; the kind of bond: one to the solid)", "what_changes": "the surface and its site, and where an atom has unlike bonds the one that breaks", "here": "amorphous Si₂N₂O with 1.7 NH₂, 3.4 OH and 3.4 NH per nm²; site 2; (*O)₂SiF₂; bond to *O (a back bond)"}, {"series": "A molecule breaks one of a surface atom's bonds (the etchant: HF; the proton's relay: H₂O; the surface: amorphous Si₂N₂O with 1.7 NH₂, 3.4 OH and 3.4 NH per nm²; the site: 2; the atom's end groups at first: F; the kind of bond: one to the solid; the earlier steps' gas: HF)", "what_changes": "the number of earlier steps on that atom, and where an atom has unlike bonds the one that breaks", "here": "1, (*O)₂SiF₂, bond to *O (a back bond)"}], "method": "The structures were to be converged with r²SCAN+rVV10 on a slab, in VASP 6.6.1, after any search for them with a learned potential.", "no_result": "An earlier step's product didn't relax, or didn't hold together, in DFT. ", "run_times": ["r²SCAN+rVV10 relaxation in VASP, with the learned potential PET-MAD choosing the steps (113 atoms): 473 s on 16 vCPUs (AMD EPYC).", "r²SCAN+rVV10 single point in VASP, after a rough start in RPBE, 3 runs (113 to 115 atoms): 223 to 973 s each on 32 vCPUs (AMD EPYC, Intel Xeon).", "search for the lowest product with the learned potential PET-MAD and D3(BJ) (115 atoms): 600 s on 16 vCPUs (AMD EPYC).", "r²SCAN+rVV10 relaxation in VASP, with the learned potential PET-MAD choosing the steps, 2 runs (113 to 115 atoms): 249 to 368 s each on 32 vCPUs (AMD EPYC).", "r²SCAN+rVV10 relaxation of a molecule in VASP, with the learned potential PET-MAD choosing the steps (2 atoms): 112 s on 8 vCPUs (AMD EPYC).", "r²SCAN+rVV10 single point of a molecule in VASP, after a rough start in RPBE (2 atoms): 94 s on 8 vCPUs (AMD EPYC)."]}